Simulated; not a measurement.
{"formula": "Fr2TaSCl5", "space_group": "I4mm", "property": "orbital make-up of the electronic states", "method": {"name": "r²SCAN+rVV10, with Löwdin's projections of the states", "program": "our DFT code", "known_error": "In our tests on 61 crystals, our DFT code and VASP agreed within 0.05 eV on a centre and 1 point on a share nine times in ten, but another choice of orbitals often changes a share by 10 to 60% of itself, and typically moves a centre by 0.1 eV, or by 0.3 for an early metal's d and 0.7 for a metal's p."}, "notes": ["Our DFT code projects the states on free atoms' orbitals, made orthogonal by Löwdin's method, and our own script averages over energy, so counts and shares are approximate.", "A shell's centre is the mean energy of the middle 80% of its filled states, over all its element's atoms, and its marks are the means around their 10% and 90% points. Its count includes its share of the bonds, so a formally empty shell has one too.", "Energies are from the valence-band top, and states are counted down to −17 eV. A shell may have gaps between its marks, so its centre is a mean and needn't be a level. Weight in a distant band can pull a mark far out, and the centre too.", "The shares of the highest filled and the lowest empty state are means over any states that are degenerate with them. Those within 0.3 eV can differ, since a flatter band nearby can outweigh that state.", "The rest of the states lies in shells that aren't named, such as most elements' outer s, or in no orbital, as between the atoms. Most metals' empty p shells aren't projected on, so their neighbours' counts and shares take in part of that weight.", "These states are calculated without spin–orbit coupling, which would split Ta 5d.", "The remaining notes are on the crystal's structure and ground state.", "Nearly all the compounds of Fr from which the hull is built are copies of like elements' compounds, so a missing competing phase is likelier than usual.", "The gap of a halide in r²SCAN+rVV10 is typically 25 to 35% too narrow, by our tests."], "values": {"filled_shells": {"Ta 5d": {"electrons_per_atom": 3.4, "centre_eV": null, "lower_mark_eV": null, "upper_mark_eV": -0.9}, "S 3p": {"electrons_per_atom": 4.6, "centre_eV": -0.8, "lower_mark_eV": -2.8, "upper_mark_eV": -0.1}, "Cl 3p": {"electrons_per_atom": 5.5, "centre_eV": -2.0, "lower_mark_eV": -3.7, "upper_mark_eV": -0.6}}, "shares_within_0.3_eV_of_the_valence_band_top_percent": {"S 3p": 55, "Cl 3p": 34, "Ta 5d": 9, "the rest": 3}, "shares_within_0.3_eV_of_the_conduction_band_bottom_percent": {"Ta 5d": 74, "Cl 3p": 20, "the rest": 6}, "shares_of_the_highest_filled_state_percent": {"S 3p": 53, "Cl 3p": 35, "Ta 5d": 10, "the rest": 2}, "shares_of_the_lowest_empty_state_percent": {"Ta 5d": 75, "Cl 3p": 15, "the rest": 10}}, "structure": {"cell": {"a": 7.264, "c": 10.622}, "sites": [["Fr", "4b", 0, 0.5, 0], ["Ta", "2a", 0, 0, 0.2295], ["S", "2a", 0, 0, 0.022], ["Cl", "2a", 0, 0, 0.4733], ["Cl", "8c", 0.2331, 0.2331, 0.2527]], "relaxed_in": "r²SCAN+rVV10", "starting_structure": "a guess, made by putting other elements into another crystal's structure, with its cell estimated from like compounds, by learned potentials and a fit to DFT's volumes"}, "ground_state": {"method": "r²SCAN+rVV10", "program": "our DFT code", "energy_above_hull_meV_per_atom": 0, "magnetic_order": "none"}, "notes_on_the_results": {"notes": ["Part of Ta 5d lies far down, among the s bands, which pull its lower mark down to −11.1 eV, and can pull its centre too, which comes out at −3.38 eV, so neither is given as a value."]}, "run_times": {"this_property": ["Our DFT code, r²SCAN+rVV10 single point with density of states (9 atoms, 5×5×5 k-mesh, 11×11×11 k-mesh for the density of states): 67 s on 16 vCPUs (Intel Xeon)."]}}